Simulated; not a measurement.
{"film": "amorphous In–Zn oxide (In:Zn = 1:5)", "defect": "one H in an oxygen vacancy", "series": "Single H atoms in oxygen vacancies in amorphous In–Zn oxide (In:Zn = 1:5), from site to site", "method": "Plane-wave PAW DFT in our DFT code, at the one k-point (¼, ¼, ¼) and at the film's own fixed lattice. r²SCAN found the structures, with the middle of a smooth cutoff at 330 eV in the searches and then at 540 eV. HSE06, DD-PBE0 and HISS are single points at those structures, at 510 eV. DD-PBE0 has 1/ε∞ = 0.253 of exact exchange, by the film's calculated ε∞, and HISS is a double range-separated hybrid. An even number of electrons was relaxed without spin, and then tested for a lower magnetic state in r²SCAN, but in the hybrids only at saddles with a narrow gap. \"HSE06, relaxed\" is no single point, but has each structure converged again in HSE06. At each charge DFT relaxed starting structures about the site, and for a full shell that stayed there a learned potential proposed more. The lowest form at the site was taken, which needn't be the lowest in the cell. Where hops were searched, it then settled, step by step, into any lower minimum that it reaches with its electrons kept, either over less than 0.2 eV or, if that minimum is no hop away, by a way no higher than its lowest hop. Values are for the settled form unless they say otherwise. Only forms with the H on metal were searched, and a hydroxyl beside trapped electrons may lie lower. Further electrons count as the defect's if a metal within 4.2 Å of the H has a good share of them, so their trap may be a new bond beside it. Some starts at −1 moved metals or an O by 1 to 3 Å to make room for one, and how fast such a form arises is unknown. The learned potential followed up only the first round of those starts, and only where that gave a new or lower form. A hop moves an O or H by over 1.5 Å to another site, or changes what an H is bonded to. It keeps any trapped electrons at every minimum and saddle on its way, and in r²SCAN has a barrier back of at least 0.15 eV. Its barrier is r²SCAN's highest saddle over the start, with no zero-point energy or correction for images. Where it has several, those within 0.1 eV of that one were tested too, and some lower ones, as where its prefactor is large. Its rate adds the waiting time over any of them that lengthens the wait by a quarter or more in some method. An untested one may still be the slowest. A rate is along that one way, and counts no time in any minimum but the start. A hop's end may fall further. A single hop may be undone, so these aren't the activation energies of diffusion. Climbing-image nudged elastic bands (NEBs) ran towards the likeliest neighbouring minima. A saddle was sought at each hump, and any that converged was relaxed down both sides, until saddles, or NEBs with no hump, joined the two ends, or a few rounds had run. The lowest hops found are given, with each sort of end in turn. Rates are from harmonic transition-state theory with quantum modes and no thermal expansion, times Skodje and Truhlar's tunnelling factor for a parabolic barrier. A prefactor is one saddle's rate divided by exp(−barrier/kT), so it includes the zero-point energy, which the barrier leaves out. Every method's rate has r²SCAN's prefactor, in which any other mode within 15 cm⁻¹ of zero counts as 15. The modes are the whole cell's, at the lower cutoff. Structures and charges are r²SCAN's. In, Ga and Zn count as bonded to O within 2.65, 2.35 and 2.5 Å, and to H within 2.45, 2.2 and 2.25. A bond to O is broken or made if it passes that by 0.15 Å on both sides. Coordinates are in Å from the O, the vacant site, the H or the middle of two H.", "film's_making": "The film is modelled by 6 cubic, periodic and stoichiometric cells of 150 atoms, with no surface and no hydrogen of their own. A learned potential cooled each from a melt, at 30 K/ps from 1,900 to 700 K, at no pressure. Most compositions were cooled more slowly, but those like this one then tend to crystallise. 2 more of this film's cells were dropped for beginning to crystallise. r²SCAN relaxed the cells to zero pressure, though a cube keeps a shear stress of about 1 GPa, and aged them: it put a vacancy (neutral, and +2) or a proton at each O, or a hydride beside each metal atom, relaxed, undid that and relaxed again, and kept any form that was over 0.04 eV lower with no O–O or metal–metal bond. A wider search can still find lower ones. A sputtered or ALD film isn't made so, and its structure may differ.", "known_errors": "At 34 sites r²SCAN's search was repeated with twice the effort and another seed. Of their 50 lowest barriers, 37 stayed within 0.05 eV. The rest moved by a median of 24%, and three several-fold, mostly as the defect began in another form. At the full cutoff and with opposite finite differences, 12 hops' r²SCAN prefactors moved by 0.08 of a decade (root mean square; 20%), but the harmonic approximation itself wasn't tested. Converged again in cells eight times as large, in r²SCAN at the lower cutoff, 61 barriers moved by 0.10 eV (root mean square; 12% of their mean), and most where the defect rearranges the film widely. Nine more had saddles whose filled level lay over r²SCAN's conduction edge or within 0.3 eV of it, and at least four of those ionised. Even with their electrons kept at the defect, the nine fell by 25% on average (17% in HSE06 at those structures), and two by over 75%. At the same structures, 31 r²SCAN barriers differed in VASP by 0.05 eV (root mean square; 6%). Against the RPA at the same structures, 36 barriers of defects with H were on average 12% lower in r²SCAN, and 7 to 8% in HSE06 and DD-PBE0, while HISS's scattered by 12%. For 24 of bare vacancies, the root mean square difference was 5% in HSE06 and DD-PBE0, 10% in r²SCAN and 14% in HISS.", "lab_check": "We found no measured barrier or rate that is known to be this defect's, so these values are unchecked. Models of films' anneals and transistors' drift that were built on like calculations have missed their tests against measurements.", "cell": {"atoms": "In12 Zn60 O78", "side_Å": 12.29, "film's_density_g/cm³": 5.92}, "site": "cell 4, site 79 (InZn3), an O that was chosen at random, apart from its cell's others", "charges": [{"charge": "+1", "start": {"vacant_O_site_in_the_perfect_film": {"its_metals_(and_how_many_O_each_has)": "Zn at 2.01 Å (4 O), Zn at 2.07 Å (4 O), Zn at 2.10 Å (5 O), In at 2.13 Å (5 O)", "electron's_potential_energy_over_the_mean_at_O_eV": 0.05}, "hydrogen_is": "H on metal", "hydrogen": [{"nearest_O_Å": 2.613, "its_metals": "Zn at 1.66 Å (3 O), In at 1.89 Å (4 O)", "Bader_charge_e": -0.44}]}, "search": "70 relaxations at neighbouring places, 39 NEBs and 59 saddles", "ionising": "It can give electrons to the conduction band, as it becomes a hydroxyl. In r²SCAN the lowest such way found has its top 1.55 eV over the start. That is only an upper bound, and has no rate, since the band lies well over its true edge at this k-point.", "hops": [{"hop": "H moves among the metals", "saddles_on_the_way": 1, "at_the_highest": "a rearrangement on the way", "H_moves_Å": [2.23], "film's_change": {"furthest_move": "O by 1.28 Å", "move_over_0.5_Å": "1 O, 1 In and 1 Zn", "bonds_broken": "1 Zn–O", "bonds_made": "1 Zn–O"}, "saddle": {"its_unstable_mode_moves_most": "O", "hydrogen": [{"nearest_O_Å": 2.517, "its_metals": "In at 1.82 Å (4 O), Zn at 1.95 Å (4 O)", "Bader_charge_e": -0.42}], "moving_O's_metals": "Zn at 2.01 Å (4 O), Zn at 2.04 Å (4 O), In at 2.14 Å (4 O), Zn at 2.27 Å (4 O)", "imaginary_wavenumber_cm⁻¹": 104}, "end": {"hydrogen_is": "H on metal", "hydrogen": [{"nearest_O_Å": 2.626, "its_metals": "In at 1.82 Å (4 O), Zn at 2.21 Å (4 O)", "Bader_charge_e": -0.43}]}, "end_over_the_start_eV": {"r²SCAN": 0.19, "HSE06": 0.15, "DD-PBE0": 0.15, "HISS": 0.12, "HSE06, relaxed": 0.15}, "barrier_eV": {"r²SCAN": 0.53, "HSE06": 0.52, "DD-PBE0": 0.52, "HISS": 0.56, "HSE06, relaxed": 0.52}, "barrier's_range_across_methods": {"eV": 0.04, "percent_of_their_mean": 7}, "zero-point_change_eV": -0.03, "rates": {"100 °C": {"prefactor_THz": 15.0, "log10_of_the_rate_per_second": {"r²SCAN": 6.1, "HSE06": 6.2, "DD-PBE0": 6.1, "HISS": 5.7, "HSE06, relaxed": 6.1}, "range_in_decades": 0.5, "H's_rate_over_D's": 1.2}, "250 °C": {"prefactor_THz": 13.0, "log10_of_the_rate_per_second": {"r²SCAN": 8.0, "HSE06": 8.1, "DD-PBE0": 8.1, "HISS": 7.8, "HSE06, relaxed": 8.1}, "range_in_decades": 0.4, "H's_rate_over_D's": 1.1}, "400 °C": {"prefactor_THz": 12.0, "log10_of_the_rate_per_second": {"r²SCAN": 9.1, "HSE06": 9.2, "DD-PBE0": 9.2, "HISS": 8.9, "HSE06, relaxed": 9.2}, "range_in_decades": 0.3, "H's_rate_over_D's": 1.1}}}, {"hop": "from H on metal to a hydroxyl", "saddles_on_the_way": 1, "H_moves_Å": [2.27], "film's_change": {"furthest_move": "O by 0.96 Å", "move_over_0.5_Å": "1 O and 1 In", "bonds_broken": "1 In–O and 1 Zn–O", "bonds_made": "3 Zn–O"}, "saddle": {"its_unstable_mode_moves_most": "H", "hydrogen": [{"nearest_O_Å": 1.396, "next_O_Å": 2.65, "between_those_O_Å": 3.45, "nearest_O's_metals": "Zn at 1.98 Å (4 O), Zn at 2.08 Å (4 O), Zn at 2.10 Å (4 O), In at 2.64 Å (5 O)", "its_metals": "Zn at 2.00 Å (3 O), In at 2.18 Å (4 O), Zn at 2.19 Å (4 O)", "Bader_charge_e": 0.0}], "atoms_within_3.5_Å_of_the_moving_H_xyz": "H 0.00 0.00 0.00; O -0.35 -0.69 -1.16; Zn 1.91 0.17 0.56; In -0.47 1.32 1.67; Zn 0.07 -2.19 0.07; In 0.19 1.79 -1.87; O -0.52 2.60 -0.13; O 2.00 -1.78 0.28; Zn 1.13 -1.17 -2.57; O -0.17 -2.16 2.18; O 2.83 1.54 -0.67; Zn -1.70 -1.53 -2.51; O 1.52 0.66 -3.06", "imaginary_wavenumber_cm⁻¹": 1337}, "end": {"hydrogen_is": "a hydroxyl", "hydrogen": [{"nearest_O_Å": 0.97, "next_O_Å": 2.88, "between_those_O_Å": 3.81, "nearest_O's_metals": "Zn at 1.96 Å (4 O), Zn at 2.07 Å (4 O), Zn at 2.11 Å (4 O)", "Bader_charge_e": 0.55}], "trapped_electrons": {"of_the_highest_filled_level": "In with 4 O has 19% (and gains 0.66 e), Zn with 3 O has 14% (and gains 0.33 e)", "closest_of_those_metals": "In–Zn at 2.74 Å, against 3.35 in the perfect film"}}, "end_over_the_start_eV": {"r²SCAN": 0.36, "HSE06": 0.33, "DD-PBE0": 0.34, "HISS": 0.52, "HSE06, relaxed": 0.32}, "barrier's_range_across_methods": {"eV": 0.37, "percent_of_their_mean": 28}, "zero-point_change_eV": -0.14, "rates": {"100 °C": {"prefactor_THz": 19000.0, "log10_of_the_rate_per_second": {"r²SCAN": 0.0, "HSE06": -0.7, "DD-PBE0": -0.9, "HISS": -5.0, "HSE06, relaxed": -0.5}, "range_in_decades": 5.0, "H's_rate_over_D's": 5.2}, "250 °C": {"prefactor_THz": 4000.0, "log10_of_the_rate_per_second": {"r²SCAN": 4.0, "HSE06": 3.5, "DD-PBE0": 3.3, "HISS": 0.4, "HSE06, relaxed": 3.6}, "range_in_decades": 3.5, "H's_rate_over_D's": 2.5}, "400 °C": {"prefactor_THz": 2300.0, "log10_of_the_rate_per_second": {"r²SCAN": 6.3, "HSE06": 5.9, "DD-PBE0": 5.8, "HISS": 3.6, "HSE06, relaxed": 6.1}, "range_in_decades": 2.8, "H's_rate_over_D's": 2.0}}, "notes": ["Its prefactor is unusually large, as the modes are much softer at the saddle. The harmonic rate may be too high."]}, {"hop": "from H on metal to a hydroxyl", "saddles_on_the_way": 1, "H_moves_Å": [2.8], "film's_change": {"furthest_move": "Zn by 0.86 Å", "move_over_0.5_Å": "1 Zn and 1 O", "bonds_broken": "2 Zn–O", "bonds_made": "1 Zn–O"}, "saddle": {"its_unstable_mode_moves_most": "H", "hydrogen": [{"nearest_O_Å": 1.418, "next_O_Å": 2.61, "between_those_O_Å": 3.45, "nearest_O's_metals": "Zn at 2.01 Å (4 O), Zn at 2.04 Å (4 O), Zn at 2.17 Å (4 O), In at 2.26 Å (4 O)", "its_metals": "Zn at 1.70 Å (3 O), In at 1.93 Å (4 O), Zn at 2.22 Å (4 O)", "Bader_charge_e": -0.05}], "imaginary_wavenumber_cm⁻¹": 1136}, "end": {"hydrogen_is": "a hydroxyl", "hydrogen": [{"nearest_O_Å": 0.97, "next_O_Å": 2.31, "between_those_O_Å": 3.11, "nearest_O's_metals": "Zn at 2.03 Å (4 O), Zn at 2.06 Å (4 O), In at 2.28 Å (4 O)", "Bader_charge_e": 0.55}], "trapped_electrons": {"of_the_highest_filled_level": "In with 4 O has 20% (and gains 0.64 e), Zn with 3 O has 15% (and gains 0.34 e)", "closest_of_those_metals": "In–Zn at 2.76 Å, against 3.35 in the perfect film"}}, "end_over_the_start_eV": {"r²SCAN": 0.08, "HSE06": 0.04, "DD-PBE0": 0.06, "HISS": 0.24, "HSE06, relaxed": 0.05}, "barrier_eV": {"r²SCAN": 1.49, "HSE06": 1.6, "DD-PBE0": 1.62, "HISS": 1.88, "HSE06, relaxed": 1.6}, "barrier's_range_across_methods": {"eV": 0.39, "percent_of_their_mean": 24}, "zero-point_change_eV": -0.08, "rates": {"100 °C": {"prefactor_THz": 480.0, "log10_of_the_rate_per_second": {"r²SCAN": -5.4, "HSE06": -6.9, "DD-PBE0": -7.2, "HISS": -10.7, "HSE06, relaxed": -6.9}, "range_in_decades": 5.3, "H's_rate_over_D's": 3.0}, "250 °C": {"prefactor_THz": 190.0, "log10_of_the_rate_per_second": {"r²SCAN": 0.0, "HSE06": -1.1, "DD-PBE0": -1.3, "HISS": -3.8, "HSE06, relaxed": -1.1}, "range_in_decades": 3.8, "H's_rate_over_D's": 2.0}, "400 °C": {"prefactor_THz": 140.0, "log10_of_the_rate_per_second": {"r²SCAN": 3.0, "HSE06": 2.2, "DD-PBE0": 2.0, "HISS": 0.1, "HSE06, relaxed": 2.2}, "range_in_decades": 2.9, "H's_rate_over_D's": 1.7}}}]}], "note_on_the_runs": "A run of rough relaxations has up to four, with the time of all and the steps of the longest.", "run_times": ["rough r²SCAN relaxations of a search, in our DFT code, 18 runs (150 atoms): 345 to 2,365 s each on 4 vCPUs (AMD EPYC, Intel Xeon).", "rough r²SCAN bands, with their saddles and descents, in our DFT code, 17 runs (150 atoms): 85 to 2,444 s each on 8 vCPUs (AMD EPYC, Intel Xeon).", "rough r²SCAN bands, with their saddles and descents, in our DFT code, 22 runs (150 atoms): 140 to 4,192 s each on 4 vCPUs (AMD EPYC, Intel Xeon).", "r²SCAN saddle search and single point, in our DFT code, 4 runs (150 atoms): 353 to 630 s each on 8 vCPUs (Intel Xeon).", "single points in HSE06, DD-PBE0, HISS, with the search for lower states, in our DFT code, 6 runs (150 atoms): 38 to 99 s each on one H100.", "HSE06 saddle search and single point, in our DFT code, 3 runs (150 atoms): 26 to 42 s each on one H100.", "r²SCAN relaxation and single point, in our DFT code, 3 runs (150 atoms): 309 to 357 s each on 8 vCPUs (Intel Xeon).", "HSE06 relaxation and single point, in our DFT code, 3 runs (150 atoms): 20 to 26 s each on one H100.", "the whole cell's rough r²SCAN force constants, by finite differences, in our DFT code, 4 runs (150 atoms): 150 to 169 s each on one H100."]}